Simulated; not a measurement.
{"formula": "ScAgGa", "space_group": "C2/m", "property": "plasma frequency and Fermi velocity", "method": {"name": "r²SCAN", "program": "The DFT code and BoltzTraP2 26.3.1", "known_error": "In our tests on 28 metals, its plasma frequencies missed the measured ones by 13% in the median and were mostly too high, most of all in the magnets Fe and FeSn, at 1.7 and 2.6 times the measured."}, "notes": ["BoltzTraP2 interpolated the bands from 485 irreducible k-points. The sums over the Fermi surface are at 300 K, without spin–orbit coupling. The plasma frequency is Drude's, unscreened. All electrons are taken to have one mean free path λ, which isn't calculated. Correlations that make electrons heavier are left out."], "caution": "The crystal's structure or ground state is in some doubt; see the notes after the results.", "structure": {"cell": {"a": 10.123, "b": 4.378, "c": 6.637, "beta": 130.68}, "sites": [["Sc", "4i", 0.0304, 0, 0.2765], ["Ag", "4i", 0.3275, 0, 0.8725], ["Ga", "4i", 0.3405, 0, 0.3103]], "relaxed_in": "r²SCAN", "starting_structure": "a guess, made by putting other elements into another crystal's structure, and relaxing or resizing it with learned potentials"}, "values": {"plasma_frequency_eV": 4.12, "rms_fermi_velocity_1e5_m_per_s": 5.23, "resistivity_times_mean_free_path_1e-16_ohm_m2": 15.8, "lowest_plasma_frequency_eV": 3.56, "highest_plasma_frequency_eV": 4.49, "resistivity_times_mean_free_path_along_best_axis_1e-16_ohm_m2": 12.4, "resistivity_times_mean_free_path_along_worst_axis_1e-16_ohm_m2": 22.6}, "ground_state": {"method": "r²SCAN", "program": "dft", "energy_above_hull_meV_per_atom": 38, "magnetic_order": "none"}, "notes_on_the_results": {"notes": ["The plasma frequency is 4.49 eV at 19° from the normal to the ab plane, 4.25 along b and 3.56 at 19° from a, with a root mean square of 4.12. On their own k-mesh, these sums have 0.44 states per eV and atom at the Fermi level.", "The resistivity times λ is 12.4 × 10⁻¹⁶ Ω m² at 12° from c, 15.4 along b and 22.6 at 12° from the normal to the bc plane, with a harmonic mean of 15.8.", "The remaining notes are on the crystal's structure and ground state.", "The crystal lies 38 meV per atom above another structure of this formula, one built by analogy with a form of CeAgGa, in space group Imm2."]}, "run_times": {"this_property": ["r²SCAN single point with band energies (6 atoms, 400 k-points, bands at 176 k-points): 25 s on 4 vCPUs (Intel Xeon).", "r²SCAN single point with band energies, 2 runs (6 atoms, 400 k-points): 12 s (bands at 320 k-points) and 14 s (bands at 485 k-points) on 16 vCPUs (Intel Xeon).", "BoltzTraP2, band interpolation and Boltzmann transport, 2 runs (6 atoms, 5 bands): 5 s (176 irreducible k-points) and 5 s (485 irreducible k-points) on 4 vCPUs (AMD EPYC).", "Together these used 9.3 vCPU-minutes."]}}